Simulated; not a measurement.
{"material": "F-43m ThNiSn(110) on Pnma Sb₂S₃(100)", "family": "junctions of semiconductors and insulators", "design": {"substrate": "Sb2S3", "film": "ThNiSn", "fit": 1}, "method": "One abrupt interface between two stoichiometric slabs in vacuum, at 0 K, with the film strained to the substrate. Indices are on the axes of each space group's standard setting. Each crystal was relaxed beforehand in r²SCAN+rVV10 in VASP. The learned potential PET-MAD ranked its faces and endings, and with D3 chose the arrangement, and but for magnetic metals and some other magnets set the film's thinning and inner displacements and each slab's far face, which DFT holds as they are. r²SCAN+rVV10 in our DFT code (PAW, 480 eV, dipole correction) relaxed up to 6 Å on each side of the interface, and the same atoms of each slab alone, for up to three pairs of endings. The values are those of the pair with the highest work of separation less the cost of its two cuts, which is the potential's less what the bare slabs gain in DFT. Band edges are those of the unstrained bulk crystals in HSE06, plus any spin–orbit shift from r²SCAN in VASP, lined up by the atoms' potentials in each slab's middle, and followed to the interface along any field there.", "check_against_measurements": {"summary": "The valence offsets were compared with published measurements on 103 pairs, whatever face was measured, and the conduction offsets on 40, many of them derived from measured gaps. They were 0.91 and 0.93 eV off (root mean square). Half of the valence offsets were within 0.38 eV, but 19 missed by over 1 eV, and the worst by 3.9 eV. Sorted afterwards, those with a face that is said to be made neutral by a partly filled plane, or with a warning of a field, did no better than predicting no change, and those with a gap of over 6 eV were about 1.2 eV off. The work and the dipole are unchecked. About a fifth of the library was added after this comparison: most of its magnets, ordered alloys and semimetals, every crystal of over 24 atoms, and those with Pr, Nd or a noble gas.", "properties": {"valence offset": {"bar": "missed, with a mean error in a change of 0.92 eV, against a bar of 0.35 and 1.76 for predicting no change", "least_change_taken_as_resolved": "0.95 eV"}, "conduction offset": {"bar": "missed, with a mean error in a change of 0.70 eV, against a bar of 0.35 and 1.42 for predicting no change", "least_change_taken_as_resolved": "0.95 eV"}}}, "known_limit": "Our DFT code often warns that a k-mesh, which is shifted off Γ, lacks the crystal's symmetry. For 107 bulk crystals with that warning, the HSE06 gaps were within 0.1 eV of VASP's. Its effect on the slabs is untested.", "warnings": ["Nothing tests how far the two crystals would react in time, or whether this interface could be grown. Other faces, endings or oxygen contents can give very different values."], "caution": "Some of these results are doubtful; see the notes after them.", "substrate": {"formula": "Sb2S3", "space_group": "Pnma", "lattice_lengths_A": [11.443, 3.839, 11.22], "face": "(100)", "cells_in_the_ending": 1, "outer_planes_before_relaxing": "S, SbS at 0.8 Å, SbS at 1.9 Å, SbS at 2.8 Å", "on_the_relaxed_bare_face": "each element's outermost atom lies at a depth of 0.0 Å for S and 0.7 Å for Sb", "hse06_gap_eV": 1.78, "r2scan_rvv10_gap_without_spin_orbit_coupling_eV": 1.47, "spin_orbit_coupling_included": true, "bare_ionisation_energy_eV": 5.79, "bare_electron_affinity_eV": 4.0}, "film": {"formula": "ThNiSn", "space_group": "F-43m", "lattice_lengths_A": [6.542, 6.542, 6.542], "face": "(110)", "cells_in_the_ending": 1, "outer_planes_before_relaxing": "ThNiSn, ThNiSn at 2.3 Å", "on_the_relaxed_bare_face": "each element's outermost atom lies at a depth of 0.0 Å for Sn, 0.0 Å for Th and 0.3 Å for Ni", "note": "The lattice lengths are the unstrained crystal's, and the bare levels the strained film's.", "hse06_gap_eV": 0.23, "r2scan_rvv10_gap_without_spin_orbit_coupling_eV": 0.43, "spin_orbit_coupling_included": true, "bare_ionisation_energy_eV": 3.63, "bare_electron_affinity_eV": 3.4}, "fit": "3 cells of ThNiSn(110) on 2 of Sb₂S₃(100), with [1-1-2] along [010], in 86.1 Å² and 170 atoms; the film is strained by −1.0% and −4.2% in the plane and +2.2% along its normal", "values": {"valence_offset_eV": 1.24, "conduction_offset_eV": -0.31, "work_of_separation_J_per_m2": 1.81, "shortest_distance_across_A": 2.26, "interface_dipole_eV": -0.92, "alignment": "straddling (type I), with the lower conduction edge in ThNiSn and the higher valence edge in ThNiSn"}, "standard_errors": {}, "definitions": {"valence_offset_eV": "The film's valence edge less the substrate's.", "conduction_offset_eV": "The film's conduction edge less the substrate's.", "work_of_separation_J_per_m2": "The energy to part the interface into two relaxed slabs, with the film still strained.", "shortest_distance_across_A": "The shortest distance between an atom of the substrate and one of the film.", "interface_dipole_eV": "How far joining raises the film's levels against the substrate's, from where a common vacuum level puts them."}, "search": ["the learned potential PET-MAD, with D3's dispersion, relaxed 32 placings, and has a work of separation of 1.64 J/m² for this one", "Sb₂S₃ ends, before relaxing and in one cell of its face, in S, SbS at 0.8 Å, SbS at 1.9 Å, SbS at 2.8 Å", "ThNiSn ends, before relaxing and in one cell of its face, in ThNiSn, ThNiSn at 2.3 Å"], "other_endings": [], "bonding": "shortest distance across 2.26 Å (Ni–S, the film's atom first); contacts within 1.17 times their covalent radii and 0.7 Å of both atoms' shortest: Ni–S 2.3 per nm² at 2.26–2.27 Å, Ni–Sb 1.2 per nm² at 2.48 Å, Sn–S 1.2 per nm² at 2.55 Å, Th–S 8.1 per nm² at 2.76–3.01 Å, Sn–Sb 2.3 per nm² at 2.88–2.93 Å", "structure": {"cell_A": [[7.678, 0.0, 0.0], [0.0, 11.22, 0.0], [0.0, 0.0, 60.48]], "symbols": "S Sb S S Sb Sb S S Sb S S Sb S S Sb Sb S S Sb S S Sb S S Sb Sb S S Sb S S Sb S S Sb Sb S S Sb S S Sb S S Sb Sb S S Sb S S Sb S S Sb Sb S S Sb S S Sb S S Sb Sb S S Sb S S Sb S S Sb Sb S S Sb S Th Ni Sn Th Ni Sn Th Ni Sn Th Ni Sn Th Ni Sn Th Ni Sn Th Ni Sn Th Ni Sn Th Ni Sn Th Ni Sn Th Ni Sn Th Ni Sn Th Ni Sn Th Ni Sn Th Ni Sn Th Ni Sn Th Ni Sn Th Ni Sn Th Ni Sn Th Ni Sn Th Ni Sn Th Ni Sn Th Ni Sn Th Ni Sn Th Ni Sn Th Ni Sn Th Ni Sn Th Ni Sn Th Ni Sn Th Ni Sn", "substrate_atoms": 80, "positions_from_the_learned_potential_A": [[0.95, 2.08, 7.36], [2.87, 0.43, 8.04], [2.87, 4.95, 8.1], [0.96, 9.77, 9.17], [0.95, 3.83, 9.28], [2.87, 7.6, 10.03], [2.87, 1.31, 10.32], [0.95, 6.25, 11.07], [0.95, 10.8, 11.41], [2.87, 9.02, 12.08], [0.96, 3.47, 13.09], [2.88, 5.22, 13.74], [2.88, 0.68, 14.01], [0.96, 6.98, 14.86], [0.96, 1.95, 15.1], [2.88, 9.27, 15.76], [2.88, 4.24, 16.0], [0.96, 10.54, 16.85], [0.96, 6.0, 17.12], [2.88, 7.75, 17.78], [0.96, 2.14, 18.81], [2.88, 0.39, 19.46], [2.88, 4.93, 19.73], [0.96, 9.85, 20.58], [0.96, 3.66, 20.82], [2.88, 7.56, 21.48], [2.88, 1.37, 21.73], [0.96, 6.29, 22.57], [0.96, 10.83, 22.85], [2.88, 9.08, 23.5], [0.57, 3.33, 24.28], [3.18, 6.09, 25.18], [2.53, 0.33, 25.74], [1.25, 6.16, 26.73], [0.96, 2.23, 26.43], [1.92, 9.87, 27.42], [3.7, 4.21, 28.95], [0.61, 0.2, 28.96], [1.11, 4.13, 29.74], [3.42, 7.76, 29.79], [4.79, 2.08, 7.36], [6.71, 0.43, 8.04], [6.71, 4.95, 8.1], [4.79, 9.77, 9.17], [4.79, 3.83, 9.28], [6.71, 7.6, 10.03], [6.71, 1.31, 10.32], [4.79, 6.25, 11.07], [4.79, 10.8, 11.41], [6.71, 9.02, 12.08], [4.8, 3.47, 13.09], [6.72, 5.22, 13.74], [6.72, 0.68, 14.01], [4.8, 6.98, 14.86], [4.8, 1.95, 15.1], [6.72, 9.27, 15.76], [6.72, 4.24, 16.0], [4.8, 10.54, 16.85], [4.8, 6.0, 17.12], [6.72, 7.75, 17.78], [4.8, 2.14, 18.81], [6.72, 0.39, 19.46], [6.72, 4.93, 19.73], [4.8, 9.85, 20.58], [4.8, 3.66, 20.82], [6.72, 7.56, 21.48], [6.72, 1.37, 21.73], [4.8, 6.29, 22.57], [4.8, 10.83, 22.85], [6.72, 9.08, 23.5], [3.98, 3.67, 25.04], [7.12, 5.33, 25.23], [6.65, 0.82, 25.77], [4.8, 7.15, 26.66], [4.67, 2.56, 27.09], [6.75, 10.12, 27.36], [6.61, 4.07, 27.39], [5.09, 0.97, 30.07], [5.32, 6.19, 29.06], [7.48, 8.24, 30.01], [0.28, 3.01, 53.0], [5.3, 3.91, 52.84], [5.36, 1.2, 53.12], [4.07, 3.0, 50.72], [1.45, 3.91, 50.7], [1.5, 1.13, 50.68], [0.21, 2.98, 48.33], [0.18, 0.18, 48.33], [5.31, 1.12, 48.33], [1.49, 6.72, 45.97], [1.46, 3.92, 45.97], [6.59, 4.86, 45.97], [0.21, 2.98, 43.61], [5.3, 3.92, 43.6], [5.31, 1.12, 43.6], [4.05, 2.98, 41.24], [1.46, 3.92, 41.24], [6.59, 4.86, 41.24], [0.21, 2.98, 38.88], [5.3, 3.92, 38.88], [5.31, 1.12, 38.88], [4.05, 2.98, 36.51], [1.46, 3.92, 36.51], [6.59, 4.86, 36.51], [0.17, 2.96, 34.21], [5.29, 3.88, 34.12], [5.3, 1.08, 34.08], [4.14, 3.07, 31.57], [1.54, 3.9, 32.1], [6.65, 4.96, 31.88], [2.84, 10.49, 53.0], [0.18, 0.17, 52.84], [0.25, 8.68, 53.12], [6.63, 10.48, 50.72], [4.01, 0.17, 50.7], [4.06, 8.61, 50.68], [2.77, 10.46, 48.33], [2.74, 7.66, 48.33], [0.19, 8.6, 48.33], [4.05, 2.98, 45.97], [4.02, 0.18, 45.97], [1.47, 1.12, 45.97], [2.77, 10.46, 43.61], [0.18, 0.18, 43.6], [0.19, 8.6, 43.6], [6.61, 10.46, 41.24], [4.02, 0.18, 41.24], [1.47, 1.12, 41.24], [2.77, 10.46, 38.88], [0.18, 0.18, 38.88], [0.19, 8.6, 38.88], [6.61, 10.46, 36.51], [4.02, 0.18, 36.51], [1.47, 1.12, 36.51], [2.73, 10.47, 34.2], [0.15, 0.17, 34.14], [0.17, 8.62, 34.1], [6.82, 10.55, 31.43], [4.06, 0.19, 31.91], [1.63, 1.22, 31.9], [5.39, 6.75, 53.0], [2.74, 7.65, 52.84], [2.81, 4.94, 53.12], [1.51, 6.74, 50.72], [6.57, 7.65, 50.7], [6.62, 4.87, 50.68], [5.33, 6.72, 48.33], [5.3, 3.92, 48.33], [2.75, 4.86, 48.33], [6.61, 10.46, 45.97], [6.58, 7.66, 45.97], [4.03, 8.6, 45.97], [5.33, 6.72, 43.61], [2.74, 7.66, 43.6], [2.75, 4.86, 43.6], [1.49, 6.72, 41.24], [6.58, 7.66, 41.24], [4.03, 8.6, 41.24], [5.33, 6.72, 38.88], [2.74, 7.66, 38.88], [2.75, 4.86, 38.88], [1.49, 6.72, 36.51], [6.58, 7.66, 36.51], [4.03, 8.6, 36.51], [5.33, 6.69, 34.23], [2.75, 7.68, 34.11], [2.76, 4.86, 34.14], [1.56, 6.8, 31.64], [6.61, 7.64, 32.0], [4.23, 8.75, 31.99]], "relaxed_positions_A": [[0.95, 2.08, 7.36], [2.87, 0.43, 8.04], [2.87, 4.95, 8.1], [0.96, 9.77, 9.17], [0.95, 3.83, 9.28], [2.87, 7.6, 10.03], [2.87, 1.31, 10.32], [0.95, 6.25, 11.07], [0.95, 10.8, 11.41], [2.87, 9.02, 12.08], [0.96, 3.47, 13.09], [2.88, 5.22, 13.74], [2.88, 0.68, 14.01], [0.96, 6.98, 14.86], [0.96, 1.95, 15.1], [2.88, 9.27, 15.76], [2.88, 4.24, 16.0], [0.96, 10.54, 16.85], [0.96, 6.0, 17.12], [2.88, 7.75, 17.78], [0.96, 2.14, 18.81], [2.88, 0.39, 19.46], [2.88, 4.93, 19.73], [0.96, 9.85, 20.58], [0.96, 3.66, 20.82], [2.88, 7.56, 21.48], [2.88, 1.37, 21.73], [0.96, 6.29, 22.57], [0.96, 10.83, 22.85], [2.88, 9.08, 23.5], [0.59, 3.41, 24.28], [3.16, 6.08, 25.22], [2.58, 0.37, 25.65], [1.26, 6.22, 26.8], [1.01, 2.22, 26.38], [1.93, 9.76, 27.19], [3.55, 4.39, 29.07], [0.7, 0.08, 28.79], [0.05, 2.91, 30.33], [3.48, 7.93, 29.74], [4.79, 2.08, 7.36], [6.71, 0.43, 8.04], [6.71, 4.95, 8.1], [4.79, 9.77, 9.17], [4.79, 3.83, 9.28], [6.71, 7.6, 10.03], [6.71, 1.31, 10.32], [4.79, 6.25, 11.07], [4.79, 10.8, 11.41], [6.71, 9.02, 12.08], [4.8, 3.47, 13.09], [6.72, 5.22, 13.74], [6.72, 0.68, 14.01], [4.8, 6.98, 14.86], [4.8, 1.95, 15.1], [6.72, 9.27, 15.76], [6.72, 4.24, 16.0], [4.8, 10.54, 16.85], [4.8, 6.0, 17.12], [6.72, 7.75, 17.78], [4.8, 2.14, 18.81], [6.72, 0.39, 19.46], [6.72, 4.93, 19.73], [4.8, 9.85, 20.58], [4.8, 3.66, 20.82], [6.72, 7.56, 21.48], [6.72, 1.37, 21.73], [4.8, 6.29, 22.57], [4.8, 10.83, 22.85], [6.72, 9.08, 23.5], [3.96, 3.69, 25.17], [7.1, 5.37, 25.32], [6.63, 0.9, 25.78], [4.83, 7.14, 26.64], [4.67, 2.71, 27.3], [6.76, 10.13, 27.27], [6.69, 4.12, 27.48], [4.91, 0.78, 29.93], [5.27, 6.27, 29.09], [7.57, 8.23, 29.97], [0.3, 3.01, 52.98], [5.32, 3.91, 52.81], [5.39, 1.2, 53.1], [4.09, 3.0, 50.69], [1.48, 3.91, 50.67], [1.53, 1.13, 50.65], [0.23, 2.98, 48.31], [0.21, 0.18, 48.31], [5.33, 1.11, 48.31], [1.51, 6.72, 45.94], [1.49, 3.92, 45.94], [6.61, 4.86, 45.94], [0.23, 2.98, 43.58], [5.33, 3.92, 43.58], [5.33, 1.11, 43.58], [4.07, 2.98, 41.22], [1.49, 3.92, 41.21], [6.61, 4.86, 41.21], [0.23, 2.98, 38.85], [5.33, 3.92, 38.85], [5.33, 1.11, 38.85], [4.07, 2.98, 36.49], [1.49, 3.92, 36.49], [6.61, 4.86, 36.49], [0.21, 2.99, 34.17], [5.32, 3.9, 34.11], [5.34, 1.09, 34.05], [4.28, 2.99, 31.5], [1.52, 3.94, 32.05], [6.67, 5.05, 31.95], [2.86, 10.49, 52.98], [0.21, 0.17, 52.81], [0.27, 8.68, 53.1], [6.65, 10.48, 50.69], [4.04, 0.17, 50.67], [4.08, 8.61, 50.65], [2.79, 10.46, 48.31], [2.77, 7.66, 48.31], [0.21, 8.6, 48.31], [4.07, 2.98, 45.94], [4.05, 0.18, 45.94], [1.49, 1.11, 45.94], [2.79, 10.46, 43.58], [0.21, 0.18, 43.58], [0.21, 8.6, 43.58], [6.63, 10.46, 41.22], [4.05, 0.18, 41.21], [1.49, 1.11, 41.21], [2.79, 10.46, 38.85], [0.21, 0.18, 38.85], [0.21, 8.6, 38.85], [6.63, 10.46, 36.49], [4.05, 0.18, 36.49], [1.49, 1.11, 36.49], [2.76, 10.44, 34.21], [0.2, 0.17, 34.11], [0.2, 8.62, 34.03], [6.86, 10.6, 31.3], [4.05, 0.16, 31.94], [1.7, 1.19, 32.03], [5.42, 6.75, 52.98], [2.77, 7.65, 52.81], [2.83, 4.94, 53.1], [1.53, 6.74, 50.69], [6.6, 7.65, 50.67], [6.64, 4.87, 50.65], [5.35, 6.72, 48.31], [5.33, 3.92, 48.31], [2.77, 4.86, 48.31], [6.63, 10.46, 45.94], [6.61, 7.66, 45.94], [4.05, 8.6, 45.94], [5.35, 6.72, 43.58], [2.77, 7.66, 43.58], [2.77, 4.86, 43.58], [1.51, 6.72, 41.22], [6.61, 7.66, 41.21], [4.05, 8.6, 41.21], [5.35, 6.72, 38.85], [2.77, 7.66, 38.85], [2.77, 4.86, 38.85], [1.51, 6.72, 36.49], [6.61, 7.66, 36.49], [4.05, 8.6, 36.49], [5.34, 6.71, 34.22], [2.74, 7.65, 34.04], [2.81, 4.86, 34.08], [1.68, 6.79, 31.56], [6.65, 7.67, 31.96], [4.31, 8.79, 31.99]], "largest_force_eV_per_A": 0.043}, "notes_on_the_results": {"warnings": ["Alone, the slab of ThNiSn has states deep in its gap, as a face that isn't fully reconstructed does. Its bare levels, the dipole and the work may therefore be far from a real surface's, and so may the line-up where the crystals hardly bond.", "The joined cell has next to no gap in r²SCAN, so the offsets depend on how the states there are filled.", "The joined cell has rearranged, moving an atom of Sb in Sb₂S₃ by 3.7 Å, and another search could end elsewhere.", "The crystals have begun to react or mix, and the values include that. These atoms have lost at least half of their shortest bonds to their own crystal, and are bonded to the other: 1 Sb of Sb₂S₃ (from S to Ni), 1 S of Sb₂S₃ (from Sb to Sn) and 2 S of Sb₂S₃ (from Sb to Ni)."]}, "run_times": ["structure search with the learned potential PET-MAD and D3 (170 atoms): 277 s on 16 vCPUs (Intel Xeon).", "r²SCAN+rVV10 potentials and edges of a bulk crystal in our DFT code, 2 runs (3 to 20 atoms): 6 s each on 16 vCPUs (AMD EPYC).", "HSE06 band edges of a bulk crystal in our DFT code, 2 runs (3 to 20 atoms): 14 to 18 s each on 16 vCPUs (AMD EPYC).", "r²SCAN+rVV10 relaxation of a slab in our DFT code, 3 runs (80 to 170 atoms): 89 to 1,228 s each on 16 vCPUs (AMD EPYC, Intel Xeon).", "r²SCAN+rVV10 single point of a slab in our DFT code, 3 runs (80 to 170 atoms): 54 to 583 s each on 16 vCPUs (AMD EPYC)."]}